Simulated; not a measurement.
{"material": "amorphous Si₆₆Al₂₇Ti₇ oxide", "family": "silicate, aluminate and oxynitride glasses", "design": {"Al": 27, "Mg": 0, "Sr": 0, "La": 0, "Y": 0, "Sc": 0, "Ta": 0, "Ti": 7, "nitrogen": 0}, "nominal_atomic_percent": {"Si": 23.04, "Al": 9.42, "Ti": 2.44, "O": 65.1}, "method": "One small cell of this glass, which a learned potential quenched from the melt. r²SCAN in the DFT code relaxed the atoms without spin, in a cell whose volume the potential had set, and HSE06 was run on the result. A gap lies between a cell's highest filled and lowest empty levels at Γ, so tail and defect states count. The formation energy is from the elements' crystals and O₂ and N₂ molecules, with no correction. The quench is many orders of magnitude faster than any real melt's, and the glass has no hydrogen or pores, so a deposited film may be denser or lighter. This composition may crystallise or unmix when it is really melted.", "check_against_measurements": "None of these values has been checked against measurements.", "atoms_in_the_cell": {"Al": 8, "O": 52, "Si": 18, "Ti": 2}, "shows_crystalline_order": false, "formation_energy_ev_per_atom": -2.975, "r2scan_gap_ev": 3.035, "hse06_gap_ev": 4.4, "relaxation": {"converged": true, "steps": 5, "energy_change_ev": -0.1, "largest_force_left_ev_per_angstrom": 0.044}, "structure_from_the_learned_potential": {"cubic_cell_side_angstrom": 10.495, "positions_angstrom": {"Al": [[5.388, 10.343, 2.48], [9.956, 5.939, 9.702], [4.057, 7.653, 8.712], [5.347, 0.742, 5.464], [1.426, 9.67, 8.482], [0.368, 9.661, 1.023], [8.249, 0.564, 1.319], [5.993, 10.146, 9.857]], "O": [[4.384, 3.898, 3.665], [5.492, 7.185, 7.928], [5.249, 3.642, 8.257], [3.057, 4.951, 1.294], [10.35, 2.793, 2.882], [8.88, 4.633, 10.137], [5.837, 6.069, 2.65], [10.483, 8.591, 2.282], [3.863, 2.945, 10.302], [7.408, 9.489, 9.108], [2.822, 8.656, 7.773], [2.752, 6.356, 3.757], [8.979, 2.249, 0.717], [1.646, 0.579, 7.468], [10.217, 9.391, 8.58], [6.704, 7.536, 5.542], [3.976, 10.202, 5.88], [9.184, 9.865, 0.362], [1.174, 3.363, 6.859], [5.388, 2.411, 5.967], [6.593, 3.072, 10.427], [9.744, 4.707, 5.803], [0.118, 6.878, 4.133], [0.85, 6.163, 0.292], [0.073, 1.202, 4.997], [7.571, 5.089, 4.385], [8.706, 0.741, 2.967], [1.199, 3.219, 0.563], [8.489, 6.737, 2.537], [3.864, 10.018, 1.711], [4.961, 1.187, 3.642], [4.527, 8.946, 9.937], [8.436, 2.668, 4.712], [7.648, 4.272, 1.936], [8.623, 8.672, 4.264], [3.031, 2.385, 2.211], [1.584, 5.862, 6.028], [4.152, 7.521, 5.794], [1.908, 8.442, 5.27], [6.113, 9.079, 3.383], [3.213, 6.369, 9.479], [5.293, 5.211, 6.121], [0.645, 0.817, 1.325], [5.37, 1.102, 9.182], [2.781, 2.066, 4.858], [6.787, 10.265, 5.552], [9.008, 7.4, 9.724], [0.132, 5.476, 8.185], [1.863, 9.424, 10.335], [3.032, 7.541, 1.221], [6.526, 0.154, 1.075], [7.417, 3.925, 6.748]], "Si": [[9.548, 7.76, 3.28], [5.789, 3.759, 6.735], [0.531, 4.871, 6.784], [2.791, 3.307, 0.927], [0.109, 2.301, 1.364], [8.897, 8.958, 9.434], [3.32, 9.028, 0.612], [3.242, 8.815, 6.127], [8.319, 4.109, 5.417], [7.405, 5.58, 2.869], [5.509, 6.816, 6.365], [7.988, 3.667, 0.489], [2.418, 6.262, 0.36], [7.061, 8.914, 4.696], [9.509, 1.783, 3.91], [3.783, 2.377, 3.651], [1.576, 6.895, 4.785], [5.282, 2.661, 9.521]], "Ti": [[1.451, 1.739, 6.1], [4.126, 5.524, 2.972]]}}, "structure_relaxed_by_dft": {"cubic_cell_side_angstrom": 10.495, "positions_angstrom": {"Al": [[5.39, 10.337, 2.482], [9.943, 5.929, 9.709], [4.069, 7.633, 8.697], [5.361, 0.761, 5.467], [1.431, 9.672, 8.454], [0.359, 9.651, 1.007], [8.251, 0.554, 1.33], [6.007, 10.135, 9.853]], "O": [[4.338, 3.909, 3.617], [5.519, 7.205, 7.92], [5.267, 3.647, 8.258], [3.065, 4.942, 1.276], [10.371, 2.784, 2.887], [8.876, 4.618, 10.148], [5.816, 6.077, 2.696], [0.002, 8.57, 2.263], [3.869, 2.938, 10.29], [7.41, 9.482, 9.093], [2.835, 8.652, 7.764], [2.748, 6.363, 3.782], [8.974, 2.244, 0.739], [1.66, 0.576, 7.458], [10.232, 9.377, 8.608], [6.717, 7.554, 5.533], [3.996, 10.203, 5.868], [9.174, 9.857, 0.374], [1.167, 3.357, 6.853], [5.375, 2.436, 5.959], [6.596, 3.05, 10.423], [9.745, 4.72, 5.813], [0.112, 6.876, 4.142], [0.843, 6.167, 0.303], [0.056, 1.223, 5.021], [7.578, 5.111, 4.398], [8.701, 0.751, 2.974], [1.199, 3.211, 0.554], [8.481, 6.74, 2.529], [3.859, 10.007, 1.715], [4.956, 1.195, 3.635], [4.53, 8.92, 9.95], [8.426, 2.685, 4.7], [7.622, 4.28, 1.944], [8.631, 8.692, 4.241], [3.024, 2.36, 2.19], [1.579, 5.875, 6.054], [4.162, 7.53, 5.79], [1.906, 8.452, 5.272], [6.118, 9.074, 3.373], [3.193, 6.371, 9.463], [5.309, 5.229, 6.133], [0.643, 0.809, 1.316], [5.362, 1.086, 9.175], [2.763, 2.067, 4.839], [6.797, 10.28, 5.534], [9.003, 7.397, 9.743], [0.151, 5.472, 8.204], [1.873, 9.403, 10.35], [3.036, 7.518, 1.242], [6.524, 0.159, 1.07], [7.424, 3.923, 6.753]], "Si": [[9.548, 7.756, 3.277], [5.803, 3.778, 6.736], [0.527, 4.869, 6.799], [2.789, 3.296, 0.908], [0.115, 2.295, 1.371], [8.895, 8.95, 9.442], [3.329, 9.006, 0.624], [3.254, 8.823, 6.11], [8.325, 4.119, 5.427], [7.395, 5.589, 2.881], [5.525, 6.837, 6.354], [7.981, 3.661, 0.498], [2.408, 6.263, 0.351], [7.072, 8.928, 4.687], [9.505, 1.795, 3.917], [3.761, 2.368, 3.64], [1.569, 6.902, 4.814], [5.29, 2.65, 9.513]], "Ti": [[1.433, 1.744, 6.104], [4.097, 5.539, 2.958]]}}, "run_times": ["a learned potential's quench at 7 K/ps in LAMMPS, 4 melts to a run, 4 runs (401 atoms): 2,918 to 3,211 s each on 4 vCPUs (AMD EPYC).", "a learned potential's quench of 6 small cells in LAMMPS (80 atoms): 189 s on 4 vCPUs (AMD EPYC).", "r²SCAN relaxation, 6 runs (78 to 83 atoms): 26 to 82 s each on 16 vCPUs (Intel Xeon).", "r²SCAN single point, 6 runs (78 to 83 atoms): 10 to 16 s each on 16 vCPUs (Intel Xeon).", "HSE06 single point, 6 runs (78 to 83 atoms): 24 to 34 s each on 16 vCPUs (Intel Xeon)."]}